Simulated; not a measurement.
{"title": "Ordered monolayers of R–COOH (R = benzyl) on bare RuAl(110)", "method": "Plane-wave PAW DFT in VASP 6.6.1, at 0 K with no vibrations. rev-vdW-DF2 relaxed the structures, and r²SCAN+rVV10, optB88-vdW and BEEF-vdW are single points on those. The three vdW-DFs use VASP's recommended PAW datasets at 500 eV, and r²SCAN+rVV10 harder ones at 600 eV. The single points have real-space projectors, a dipole correction and on a metal a finer mesh of k-points than the relaxations. Smearing is Gaussian, of 0.15 eV on a metal and otherwise 0.03, and energies are extrapolated to none. At each density, rigid molecules with extended chains were packed from random starts, the learned potential PET-MAD-S with D3 relaxed and varied the best of those, and DFT relaxed the lowest few. The free molecule is the lowest of up to four conformers, with its chain extended. A further search started with a ring lying flat on the face, and kept only layers whose every molecule is bound to it.", "known_errors": "This kind of calculation missed our marks against measured monolayers, each of which was compared at its measured density, or else at the one with the lowest energy per molecule. For 33 layers the change of work function was off by 0.5 to 0.6 eV (69 to 87%, by the functional), mostly too negative, which is about as poor as guessing one value. Only 8 of those were measured from a clean face, and there rev-vdW-DF2 was off by 0.4 eV (56%). The tilts of 22 were off by 23° (109%), mostly too large. The thicknesses of 13 were off by 18%, and the densities of 18 by 19%, both mostly too small. The energies are unchecked. A second, harder search of 55 random layers found a packing over 0.1 eV lower for 3 of them, by up to 0.3 eV (16%). It moved their changes of work function, which depend strongly on the packing, by about 0.14 eV (12%) on average, and by up to 1.6 eV. Finer k-points moved 16 layers' energies by at most 0.02 eV (0.3% on average). The layer is a perfect crystal with at most three molecules in its cell, on a flat face. So small a cell can space the heads unevenly, which overstates a layer's crowding. A real layer has disordered chains, domains and pinholes, and may rebuild the face, as thiolates do on Cu, Ag and Au by binding adatoms. The search started from the stated form of the head, with acidic protons free to move, so another form may be lower. No barrier to forming the layer, or to its falling apart, was calculated. The energies leave out the entropy that a gas loses on binding, and any solvent, so they don't by themselves say which density forms. ", "face": {"name": "bare RuAl(110)", "made": "The slab was cut from the bulk crystal, with 4 atomic layers. The lowest 2 are held at the bulk's places. It keeps the lattice constants of r²SCAN+rVV10, and was relaxed again in each layer's own cell.", "caveat": "In r²SCAN+rVV10 this slab is slightly lower with weak magnetic moments, which may be an artefact of the functional."}, "molecule": {"formula": "C₈H₈O₂", "smiles": "OC(=O)Cc1ccccc1", "R": "benzyl"}, "equation": "R–COOH → RCOO* + ½ H₂", "notation": "* marks what is on the face, and a negative energy is downhill from the clean face and the gas. A tilt is from the face's normal, and the thickness runs from the clean face's highest atom to each molecule's highest, both other than H, and is averaged over the cell's molecules. The change of work function is that of the vacuum level over the face, against that under the slab.", "layers": [{"molecules_per_nm²": 3.99, "area_per_molecule_Å²": 25.1, "molecules_in_the_cell": 2, "k_points": "6×6", "energy_of_the_equation_per_molecule_eV": {"rev-vdW-DF2": -1.81, "r²SCAN+rVV10": -1.91, "optB88-vdW": -2.09, "BEEF-vdW": -1.32}, "energy_per_area_in_rev-vdW-DF2_eV_per_nm²": -7.2, "change_of_work_function_eV": {"rev-vdW-DF2": -1.17, "r²SCAN+rVV10": -1.21, "optB88-vdW": -1.14, "BEEF-vdW": -1.05}, "work_function_of_the_clean_slab_eV": {"rev-vdW-DF2": 4.95, "r²SCAN+rVV10": 4.81, "optB88-vdW": 4.92, "BEEF-vdW": 4.91}, "tilt_of_each_tail_degrees": [68, 68], "thickness_Å": 6.6, "each_molecule's_bonds_to_the_face_Å": ["O–Al 1.90, O–Ru 2.13", "O–Al 1.90, O–Ru 2.13"], "packings_relaxed_with_the_potential": 78, "DFT's_other_packings_above_it_eV_per_molecule": [0.0, 0.09]}, {"molecules_per_nm²": 3.19, "area_per_molecule_Å²": 31.3, "molecules_in_the_cell": 2, "k_points": "5×6", "energy_of_the_equation_per_molecule_eV": {"rev-vdW-DF2": -2.08, "r²SCAN+rVV10": -2.2, "optB88-vdW": -2.19, "BEEF-vdW": -1.26}, "energy_per_area_in_rev-vdW-DF2_eV_per_nm²": -6.6, "change_of_work_function_eV": {"rev-vdW-DF2": -1.15, "r²SCAN+rVV10": -1.17, "optB88-vdW": -1.11, "BEEF-vdW": -1.03}, "work_function_of_the_clean_slab_eV": {"rev-vdW-DF2": 4.95, "r²SCAN+rVV10": 4.81, "optB88-vdW": 4.92, "BEEF-vdW": 4.91}, "tilt_of_each_tail_degrees": [114, 67], "thickness_Å": 4.9, "each_molecule's_bonds_to_the_face_Å": ["O–Ru 2.10, O–Ru 2.12, C–Ru 2.23, C–Ru 2.26, C–Ru 2.33, C–Ru 2.57", "O–Al 1.97, O–Ru 2.12"], "packings_relaxed_with_the_potential": 80, "DFT's_other_packings_above_it_eV_per_molecule": [0.02, 0.16], "doubts": ["Some of these results are doubtful; see the notes after them."], "notes_on_the_results": {"doubts": ["A ring has leant over, and binds the metal through its own carbons, so its values are unlike an upright layer's, which in BEEF-vdW is often the lower."]}}], "between_the_densities": {"molecules_per_nm²_with_the_lowest_energy_per_molecule": {"rev-vdW-DF2": 3.19, "r²SCAN+rVV10": 3.19, "optB88-vdW": 3.19, "BEEF-vdW": 3.99}, "one_density_is_within_0.05_eV_of_the_lowest_in_every_method": false, "energy_of_each_added_molecule_eV": {"from 3.19 to 3.99 per nm²": {"rev-vdW-DF2": -0.8, "r²SCAN+rVV10": -0.8, "optB88-vdW": -1.7, "BEEF-vdW": -1.6}}, "note": "An added molecule's energy is a small difference between two layers, which magnifies their errors several times."}, "structure_of_one_layer": {"molecules_per_nm²": 3.99, "cell_Å": [[-5.954, 4.21, 0.0], [-5.954, -4.21, 0.0], [0.0, 0.0, 36.0]], "atoms_Å": ["Ru -5.95 2.10 1.00 held", "Al -4.47 0.00 1.00 held", "Ru -5.95 0.00 3.10 held", "Al -4.47 2.10 3.10 held", "Ru -5.93 2.10 5.23", "Al -10.44 0.00 5.21", "Ru -5.97 -4.20 7.36", "Al -4.45 -2.11 7.49", "Ru -2.98 2.10 1.00 held", "Al -1.49 0.00 1.00 held", "Ru -2.98 0.00 3.10 held", "Al -7.44 -2.10 3.10 held", "Ru -3.00 2.10 5.23", "Al -7.43 0.00 5.17", "Ru -8.91 0.01 7.23", "Al -7.42 2.10 7.28", "Ru -5.95 -2.10 1.00 held", "Al -10.42 0.00 1.00 held", "Ru 0.00 0.00 3.10 held", "Al -4.47 -2.10 3.10 held", "Ru -5.93 -2.11 5.23", "Al -4.49 0.00 5.21", "Ru -5.96 0.01 7.36", "Al -4.45 2.10 7.49", "Ru -2.98 -2.10 1.00 held", "Al -7.44 0.00 1.00 held", "Ru -8.93 0.00 3.10 held", "Al -7.44 2.10 3.10 held", "Ru -3.00 -2.11 5.23", "Al -1.48 0.00 5.17", "Ru -2.96 0.01 7.23", "Al -7.42 -2.11 7.28", "O -4.28 -1.82 9.36", "C -5.03 -1.00 10.02", "O -5.84 -0.19 9.48", "C -4.92 -1.02 11.53", "C -3.80 -0.15 12.06", "C -3.83 0.21 13.42", "C -2.82 1.00 13.97", "C -1.77 1.45 13.17", "C -1.74 1.11 11.82", "C -2.74 0.30 11.27", "H -4.74 -2.06 11.85", "H -5.88 -0.68 11.95", "H -4.66 -0.13 14.05", "H -2.86 1.27 15.03", "H -0.99 2.09 13.59", "H -0.94 1.46 11.16", "H -2.68 0.04 10.21", "O -5.84 4.02 9.48", "C -5.03 3.21 10.03", "O -4.28 2.39 9.36", "C -4.92 3.19 11.53", "C -3.80 4.07 12.06", "C -2.74 4.51 11.27", "C -1.74 5.32 11.82", "C -1.76 5.66 13.17", "C -2.81 5.21 13.97", "C -3.83 4.43 13.42", "H -4.74 2.15 11.85", "H -5.88 3.53 11.95", "H -2.68 4.24 10.21", "H -0.94 5.66 11.16", "H -0.98 6.30 13.59", "H -2.85 5.48 15.03", "H -4.66 4.08 14.05"]}, "run_times": ["rev-vdW-DF2 relaxation of a molecule in VASP, with the learned potential PET-MAD-S choosing the steps, 2 runs (18 atoms): 328 to 359 s each on 32 vCPUs (AMD EPYC).", "single points of a molecule in VASP, in rev-vdW-DF2, optB88-vdW, BEEF-vdW (18 atoms): 261 s on 32 vCPUs (Intel Xeon).", "single points of a molecule in VASP, in r²SCAN+rVV10 (18 atoms): 386 s on 32 vCPUs (AMD EPYC).", "rev-vdW-DF2 relaxation of a molecule in VASP, with the learned potential PET-MAD-S choosing the steps (2 atoms): 160 s on 8 vCPUs (AMD EPYC).", "single points of a molecule in VASP, in rev-vdW-DF2, optB88-vdW, BEEF-vdW (2 atoms): 206 s on 8 vCPUs (AMD EPYC).", "single points of a molecule in VASP, in r²SCAN+rVV10 (2 atoms): 183 s on 8 vCPUs (AMD EPYC).", "search over packings with the learned potential PET-MAD-S and D3, 4 runs (66 to 74 atoms): 409 to 563 s each on 32 vCPUs (AMD EPYC, Intel Xeon).", "rev-vdW-DF2 relaxation in VASP, with the learned potential PET-MAD-S choosing the steps, 6 runs (66 to 74 atoms): 708 to 2,580 s each on 32 vCPUs (AMD EPYC, Intel Xeon).", "rev-vdW-DF2 relaxation in VASP, with the learned potential PET-MAD-S choosing the steps, 5 runs (32 to 40 atoms): 770 to 3,323 s each on 16 vCPUs (AMD EPYC, Intel Xeon).", "single points in VASP, in rev-vdW-DF2, optB88-vdW, BEEF-vdW, 3 runs (66 to 74 atoms): 2,207 to 3,243 s each on 32 vCPUs (AMD EPYC).", "single points in VASP, in rev-vdW-DF2, optB88-vdW, BEEF-vdW, 3 runs (32 to 40 atoms): 2,444 to 3,167 s each on 16 vCPUs (AMD EPYC, Intel Xeon).", "single points in VASP, in r²SCAN+rVV10, 4 runs (32 to 74 atoms): 2,355 to 4,258 s each on 32 vCPUs (AMD EPYC, Intel Xeon).", "single points in VASP, in rev-vdW-DF2, with spin, 2 runs (66 to 74 atoms): 580 to 1,009 s each on 32 vCPUs (AMD EPYC, Intel Xeon)."]}